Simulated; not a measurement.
{"series": "Selective deposition: each precursor on a layer of SiMe₃(NMe₂) [(dimethylamino)trimethylsilane] on amorphous Ta₂O₅ with 4.7 OH per nm²", "what_changes": "the precursor", "about": "These values are gathered from the members' own records, and the series may have further members that aren't given here. A pair of members is compared in the methods that have both. The methods disagree on it if two put it in opposite orders, each by more than any stated margin, and it's otherwise too close to tell if one is within that margin. Signs are counted likewise. A percentage is null where the mean size is within the margin. Agreement between methods doesn't show that they're right.", "quantities": [{"quantity": "the whole precursor's adsorption energy on the full layer, in eV", "methods_and_checks": ["Plane-wave PAW DFT on slabs in the DFT code. Learned potentials proposed the structures, r²SCAN+rVV10 converged them, and any other method is a single point on those. Energies have no zero-point terms. Each member has the fastest of its searched reactions, by transition-state theory at 250 °C and 10 Pa, so the sort can change along the series. A product can fall back until its by-product leaves, or until a further step uses it up, which is assumed to take a second. An H atom that splits off an arriving molecule on a metal is assumed not to return. The layer is one packing in a small periodic cell, on an ideal slab, and a missing molecule repeats in every cell. A real layer has a range of gaps, and boundaries and dirt, and can spread aside to make room. A co-reactant can also change it, as by hydrolysing a silane's remaining ligands. So these numbers don't say whether a real film grows. No barrier in a layer has been checked against a measurement. Forty cases on layers were searched again, from another seed and with twice the effort. In r²SCAN+rVV10, 76 bound states moved by 0.06 eV on average (5% of the binding), and three were lower by 0.2 to 0.9 eV. 126 reactions' tops moved by 0.15 eV (13% of their mean distance from the gas's level): 12 were lower by 0.2 to 1.3 eV, and 14 higher by 0.2 to 1.0. So the fastest rate at 250 °C moved over a hundredfold on 17 of 75 faces. Both searches share their potentials and their rules for sites, and can miss the same path. These are calculated steps on ideal slabs, and no forecast of whether or where a film grows, even where the methods agree. A rule that we built on such steps called 22 of 50 published cases of selective deposition rightly (44%), where always saying “no selectivity” gets 25."], "members": [{"member": "Hf(NMe₂)₄ [tetrakis(dimethylamido)hafnium]", "r²SCAN+rVV10": -0.69, "rev-vdW-DF2": -0.62, "optB88-vdW": -0.96, "HSE06-D3(BJ)": -0.77, "ωB97M-V": -0.81}, {"member": "HfCl₄ [hafnium tetrachloride]", "r²SCAN+rVV10": -0.41, "rev-vdW-DF2": -0.4, "optB88-vdW": -0.6, "HSE06-D3(BJ)": -0.57, "ωB97M-V": -0.48}, {"member": "MoCl₅ [molybdenum pentachloride]", "r²SCAN+rVV10": -0.52, "rev-vdW-DF2": -0.49, "optB88-vdW": -0.71, "HSE06-D3(BJ)": -0.66}, {"member": "MoO₂Cl₂ [dichlorodioxomolybdenum]", "r²SCAN+rVV10": -0.4, "rev-vdW-DF2": -0.35, "optB88-vdW": -0.53, "HSE06-D3(BJ)": -0.55, "ωB97M-V": -0.44}, {"member": "Ru(tmm)(CO)₃ [tricarbonyl(trimethylenemethane)ruthenium]", "r²SCAN+rVV10": -0.54, "rev-vdW-DF2": -0.48, "optB88-vdW": -0.73, "HSE06-D3(BJ)": -0.57, "ωB97M-V": -0.62}]}, {"quantity": "the energy of the fastest reaction's top on the full layer, from the reactants, in eV", "methods_and_checks": ["Plane-wave PAW DFT on slabs in the DFT code. Learned potentials proposed the structures, r²SCAN+rVV10 converged them, and any other method is a single point on those. Energies have no zero-point terms. Each member has the fastest of its searched reactions, by transition-state theory at 250 °C and 10 Pa, so the sort can change along the series. A product can fall back until its by-product leaves, or until a further step uses it up, which is assumed to take a second. An H atom that splits off an arriving molecule on a metal is assumed not to return. The layer is one packing in a small periodic cell, on an ideal slab, and a missing molecule repeats in every cell. A real layer has a range of gaps, and boundaries and dirt, and can spread aside to make room. A co-reactant can also change it, as by hydrolysing a silane's remaining ligands. So these numbers don't say whether a real film grows. No barrier in a layer has been checked against a measurement. Forty cases on layers were searched again, from another seed and with twice the effort. In r²SCAN+rVV10, 76 bound states moved by 0.06 eV on average (5% of the binding), and three were lower by 0.2 to 0.9 eV. 126 reactions' tops moved by 0.15 eV (13% of their mean distance from the gas's level): 12 were lower by 0.2 to 1.3 eV, and 14 higher by 0.2 to 1.0. So the fastest rate at 250 °C moved over a hundredfold on 17 of 75 faces. Both searches share their potentials and their rules for sites, and can miss the same path. These are calculated steps on ideal slabs, and no forecast of whether or where a film grows, even where the methods agree. A rule that we built on such steps called 22 of 50 published cases of selective deposition rightly (44%), where always saying “no selectivity” gets 25."], "members": [{"member": "Hf(NMe₂)₄ [tetrakis(dimethylamido)hafnium]", "note": "O–[C₃H₉Si]* + Hf(NMe₂)₄ → O–Hf(NMe₂)₃* + [C₃H₉Si]NMe₂, where the inhibitor's group is in square brackets. Its top is a constrained structure, and no saddle.", "r²SCAN+rVV10": 2.4, "rev-vdW-DF2": 2.69, "optB88-vdW": 2.27, "HSE06-D3(BJ)": 2.54, "ωB97M-V": 2.1}, {"member": "HfCl₄ [hafnium tetrachloride]", "note": "O–[C₃H₉Si]* + HfCl₄ → O–HfCl₃* + [C₃H₉Si]Cl, where the inhibitor's group is in square brackets.", "rev-vdW-DF2": 2.08, "optB88-vdW": 1.91, "HSE06-D3(BJ)": 1.92, "ωB97M-V": 2.02}, {"member": "MoCl₅ [molybdenum pentachloride]", "note": "O–[C₃H₉Si]* + MoCl₅ → O–MoCl₄* + [C₃H₉Si]Cl, where the inhibitor's group is in square brackets. Somewhere on its path other bonds changed too, or an inhibitor was pushed up.", "r²SCAN+rVV10": 2.27, "rev-vdW-DF2": 2.44, "optB88-vdW": 2.21, "HSE06-D3(BJ)": 2.05}, {"member": "MoO₂Cl₂ [dichlorodioxomolybdenum]", "note": "O–[C₃H₉Si]* + MoO₂Cl₂ → O–MoOCl₂(O[C₃H₉Si])*, where the inhibitor's group is in square brackets.", "r²SCAN+rVV10": 1.87, "rev-vdW-DF2": 2.08, "optB88-vdW": 1.89, "HSE06-D3(BJ)": 1.78, "ωB97M-V": 1.85}, {"member": "Ru(tmm)(CO)₃ [tricarbonyl(trimethylenemethane)ruthenium]", "note": "Ru(tmm)(CO)₃ → Ru(tmm)(CO)₂* + CO. Its top is a constrained structure, and no saddle. Somewhere on its path other bonds changed too, or an inhibitor was pushed up.", "rev-vdW-DF2": 5.77, "optB88-vdW": 5.45, "HSE06-D3(BJ)": 5.61, "ωB97M-V": 5.1}]}, {"quantity": "the whole precursor's adsorption energy on the layer with one molecule missing, in eV", "methods_and_checks": ["Plane-wave PAW DFT on slabs in the DFT code. Learned potentials proposed the structures, r²SCAN+rVV10 converged them, and any other method is a single point on those. Energies have no zero-point terms. Each member has the fastest of its searched reactions, by transition-state theory at 250 °C and 10 Pa, so the sort can change along the series. A product can fall back until its by-product leaves, or until a further step uses it up, which is assumed to take a second. An H atom that splits off an arriving molecule on a metal is assumed not to return. The layer is one packing in a small periodic cell, on an ideal slab, and a missing molecule repeats in every cell. A real layer has a range of gaps, and boundaries and dirt, and can spread aside to make room. A co-reactant can also change it, as by hydrolysing a silane's remaining ligands. So these numbers don't say whether a real film grows. No barrier in a layer has been checked against a measurement. Forty cases on layers were searched again, from another seed and with twice the effort. In r²SCAN+rVV10, 76 bound states moved by 0.06 eV on average (5% of the binding), and three were lower by 0.2 to 0.9 eV. 126 reactions' tops moved by 0.15 eV (13% of their mean distance from the gas's level): 12 were lower by 0.2 to 1.3 eV, and 14 higher by 0.2 to 1.0. So the fastest rate at 250 °C moved over a hundredfold on 17 of 75 faces. Both searches share their potentials and their rules for sites, and can miss the same path. These are calculated steps on ideal slabs, and no forecast of whether or where a film grows, even where the methods agree. A rule that we built on such steps called 22 of 50 published cases of selective deposition rightly (44%), where always saying “no selectivity” gets 25."], "members": [{"member": "Hf(NMe₂)₄ [tetrakis(dimethylamido)hafnium]", "r²SCAN+rVV10": -0.6, "rev-vdW-DF2": -0.56, "optB88-vdW": -0.88, "HSE06-D3(BJ)": -0.7, "ωB97M-V": -0.67}, {"member": "HfCl₄ [hafnium tetrachloride]", "r²SCAN+rVV10": -0.87, "rev-vdW-DF2": -0.6, "optB88-vdW": -0.83, "HSE06-D3(BJ)": -1.01, "ωB97M-V": -0.98}, {"member": "MoCl₅ [molybdenum pentachloride]", "r²SCAN+rVV10": -0.52, "rev-vdW-DF2": -0.45, "optB88-vdW": -0.68, "HSE06-D3(BJ)": -0.68}, {"member": "MoO₂Cl₂ [dichlorodioxomolybdenum]", "r²SCAN+rVV10": -0.81, "rev-vdW-DF2": -0.61, "optB88-vdW": -0.82, "HSE06-D3(BJ)": -0.9}, {"member": "Ru(tmm)(CO)₃ [tricarbonyl(trimethylenemethane)ruthenium]", "r²SCAN+rVV10": -0.48, "rev-vdW-DF2": -0.47, "optB88-vdW": -0.66, "HSE06-D3(BJ)": -0.55, "ωB97M-V": -0.52}]}, {"quantity": "the energy of the fastest reaction's top on the layer with one molecule missing, from the reactants, in eV", "methods_and_checks": ["Plane-wave PAW DFT on slabs in the DFT code. Learned potentials proposed the structures, r²SCAN+rVV10 converged them, and any other method is a single point on those. Energies have no zero-point terms. Each member has the fastest of its searched reactions, by transition-state theory at 250 °C and 10 Pa, so the sort can change along the series. A product can fall back until its by-product leaves, or until a further step uses it up, which is assumed to take a second. An H atom that splits off an arriving molecule on a metal is assumed not to return. The layer is one packing in a small periodic cell, on an ideal slab, and a missing molecule repeats in every cell. A real layer has a range of gaps, and boundaries and dirt, and can spread aside to make room. A co-reactant can also change it, as by hydrolysing a silane's remaining ligands. So these numbers don't say whether a real film grows. No barrier in a layer has been checked against a measurement. Forty cases on layers were searched again, from another seed and with twice the effort. In r²SCAN+rVV10, 76 bound states moved by 0.06 eV on average (5% of the binding), and three were lower by 0.2 to 0.9 eV. 126 reactions' tops moved by 0.15 eV (13% of their mean distance from the gas's level): 12 were lower by 0.2 to 1.3 eV, and 14 higher by 0.2 to 1.0. So the fastest rate at 250 °C moved over a hundredfold on 17 of 75 faces. Both searches share their potentials and their rules for sites, and can miss the same path. These are calculated steps on ideal slabs, and no forecast of whether or where a film grows, even where the methods agree. A rule that we built on such steps called 22 of 50 published cases of selective deposition rightly (44%), where always saying “no selectivity” gets 25."], "members": [{"member": "Hf(NMe₂)₄ [tetrakis(dimethylamido)hafnium]", "note": "O–H* + Hf(NMe₂)₄ → O–Hf(NMe₂)₃* + HNMe₂.", "r²SCAN+rVV10": -0.43, "rev-vdW-DF2": -0.25, "optB88-vdW": -0.71, "HSE06-D3(BJ)": -0.36, "ωB97M-V": -0.59}, {"member": "HfCl₄ [hafnium tetrachloride]", "note": "O–H* + HfCl₄ → O–HfCl₃* + HCl.", "r²SCAN+rVV10": 0.14, "rev-vdW-DF2": 0.33, "optB88-vdW": 0.09, "HSE06-D3(BJ)": 0.02, "ωB97M-V": 0.06}, {"member": "MoCl₅ [molybdenum pentachloride]", "note": "MoCl₅ → MoCl₄* + Cl*. Its product has no bond to the surface, and may desorb.", "r²SCAN+rVV10": 0.1, "rev-vdW-DF2": 0.3, "optB88-vdW": 0.04, "HSE06-D3(BJ)": -0.06}, {"member": "MoO₂Cl₂ [dichlorodioxomolybdenum]", "note": "O–H* + MoO₂Cl₂ → O–MoO₂Cl* + HCl. Somewhere on its path other bonds changed too, or an inhibitor was pushed up.", "r²SCAN+rVV10": 0.03, "rev-vdW-DF2": 0.25, "optB88-vdW": 0.04, "HSE06-D3(BJ)": -0.12}, {"member": "Ru(tmm)(CO)₃ [tricarbonyl(trimethylenemethane)ruthenium]", "note": "Ru(tmm)(CO)₃ → Ru(tmm)(CO)₂* + CO.", "r²SCAN+rVV10": 1.61, "rev-vdW-DF2": 1.74, "optB88-vdW": 1.34, "HSE06-D3(BJ)": 1.63, "ωB97M-V": 1.35}]}]}